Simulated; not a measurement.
{"formula": "BaTcF6", "space_group": "R-3", "property": "magnetic ground state among collinear orders", "method": {"name": "r²SCAN", "program": "dft", "known_error": "On insulators without a U in our tests, it told rightly whether a magnet has a net moment or is an antiferromagnet in 124 of 135, missed measured ordered moments by 0.4 μB on average, and gave an order to 9 of 22 that really have none. Its competing phases and elements may have used any of our builds. Put on one zero, their energies agreed within 0.13 meV per atom in nine of ten, but about one magnetic run in fifty ended in another state."}, "notes": ["The moments are spins alone, and a site's is that within a sphere whose radius is about 0.4 of its atom's shortest bond. That holds only a third to three quarters of a 4d or 5d ion's spin."], "caution": "Some of these results are doubtful; see the notes after them.", "values": {"magnetic_order": "ferromagnetic", "kind_of_order_is_decided_in_this_method": false, "net_moment_μB_per_formula_unit": 3.0, "magnetisation_T": 0.3, "site_moments_μB": {"Tc": 1.73, "F": 0.07}, "list_of_orders": [{"order": "parallel spins", "energy_meV_per_magnetic_atom": 0}, {"order": "spins opposed in 1/3 of the Tc–Tc pairs at 4.91 Å", "energy_meV_per_magnetic_atom": 0.0}, {"order": "spins opposed in all of the Tc–Tc pairs at 4.91 Å", "energy_meV_per_magnetic_atom": 0.1}, {"order": "spins opposed in half of the Tc–Tc pairs at 4.91 Å", "energy_meV_per_magnetic_atom": 0.1}]}, "structure": {"cell": {"a": 7.385, "c": 7.293}, "sites": [["Ba", "3a", 0, 0, 0], ["Tc", "3b", 0, 0, 0.5], ["F", "18f", 0.0691, 0.2326, 0.6644]], "relaxed_in": "r²SCAN", "starting_structure": "a guess, made by putting other elements into another crystal's structure, and relaxing or resizing it with learned potentials"}, "ground_state": {"method": "r²SCAN", "program": "dft", "energy_above_hull_meV_per_atom": 0}, "notes_on_the_results": {"notes": ["By their coarse meshes of k-points, the list's energies can be several meV off.", "The lowest orders that were compared lie within 1 meV per magnetic atom of each other, so in this method the crystal would order only below about 10 K, if at all, unless other pairs of spins couple more strongly.", "Learned potentials relaxed some other structures of this formula and put them higher, and DFT didn't calculate them, so one may still be lower.", "The magnetic order is undecided, since the lowest states are too close to rank with confidence. One of them has opposed spins and no net moment, and the values are for another.", "This is the lowest state found from six collinear starts. The list's distances and energies, per Tc, are from rougher runs with fewer k-points, on the structure relaxed from parallel spins. With the full k-points, and relaxed only where that promised a gain, the best other state lies within 0.1 meV per Tc of it. The gap depends on the order: in r²SCAN and on the same k-points, another state, with opposed spins and no net moment, has a gap that is 0.06 eV wider. In the rougher runs, an opposed order at +0.1 meV per Tc has a gap in r²SCAN that is 0.13 eV wider than parallel spins'. The list leaves out further states, from +0.1 up.", "Without a U, the gap in r²SCAN of a compound with moments on an open d shell can be several times too narrow."]}}